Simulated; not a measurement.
{"property": "how strain changes a point defect's energies", "host": "silicon", "formula": "Si", "defect": "Al on a site of Si paired with As on a site of Si", "symbol": "Al_Si–As_Si", "method": "Plane-wave PAW DFT, in a supercell of 256 sites with one k-point away from Γ, Gaussian smearing of 0.01 eV and no symmetry, at 0 K and without vibrations, dispersion or spin–orbit coupling. Each charge starts from its own lowest site, structure and spin, which a search of many sites, rebonded shapes and random moves had found in r²SCAN and HSE06, without strain and with an older build. HSE06 relaxed the atoms to 0.005 eV/Å without strain, and to 0.01 at each strain of the series. DD-r²SCAN and r²SCAN each moved the atoms again, without strain. Each method has its own lattice and elastic constants, and its cutoff's middle is 390 eV in HSE06, 450 eV in DD-r²SCAN and 450 eV in r²SCAN. DD-r²SCAN is a dielectric-dependent global hybrid on r²SCAN, whose 8.5% of exact exchange is the inverse of r²SCAN's optical permittivity. G₀W₀ gives only the slope of the host's gap, on r²SCAN's orbitals and lattice and among 6×6×6 k-points, and warned that its gap or screening isn't converged. Each relaxed cell was searched for lower electronic states. A strained one starts from the unstrained structure and magnetic order, so another form may come lower under strain. Dipoles come from the stress less the perfect supercell's, averaged over the defect's own symmetry.", "known_error": "Against measurements, and as a share of their mean size, HSE06 missed the volumes of 12 dopants in Si, Ge, GaAs and diamond by 20% on average, the pressure shifts of 16 levels in Si, Ge, GaAs and InP by 19%, and the traceless dipoles of 6 defects in Si and diamond by 26%, with every clear sign right. Most of those levels' shifts are largely the band's own. No other host was checked, and so no oxide or nitride.", "definitions": "Strain and stress are positive in tension. The conventional cell's a lies along x and its b in the plane of x and y, and tensors are listed as xx, yy, zz, yz, xz and xy. The elastic dipole is minus the formation energy's slope in the strain, with the atoms' chemical potentials fixed. The relaxation volume is that energy's slope in the pressure, where 1 Å³ is 6.24 meV/GPa. It's the crystal's change of volume at a fixed number of sites. An atom's listed neighbours are only its nearest, and may leave out bonds that are over about a tenth longer. Under biaxial strain the crystal is a film on the named plane with a free face, and under uniaxial stress a bar along the named direction with free sides, both by linear elasticity. Slopes are for the printed orientation under each equivalent plane or direction. The series takes at each sign the one that lowers the energy most, as if the defect could turn.", "notes": [], "host_crystal": {"space_group": "Fd-3m", "a_b_c_Å": {"HSE06": [5.439, 5.439, 5.439], "DD-r²SCAN": [5.438, 5.438, 5.438], "r²SCAN": [5.444, 5.444, 5.444]}, "volume_per_atom_Å3": {"HSE06": 20.11, "DD-r²SCAN": 20.1, "r²SCAN": 20.17}, "bulk_modulus_GPa": {"HSE06": 98, "DD-r²SCAN": 99, "r²SCAN": 97}, "elastic_constants_in_HSE06_GPa": {"C11": 169, "C12": 63, "C44": 81}, "band_gap_eV": {"HSE06": 1.14, "DD-r²SCAN": 1.13, "r²SCAN": 0.77}, "gap_under_pressure_meV_per_GPa": {"HSE06": -17.8, "DD-r²SCAN": -17.0, "r²SCAN": -17.7, "G₀W₀": -15.4}}, "states": [{"charge": 0, "net_spin_μB": 0, "structure_in_HSE06": {"point_group_within_0.04_Å": "3m", "in_words": "One As has 3 Si at 2.40 Å and 1 Al at 2.48 Å, and lies on a site of Si, which in the perfect crystal has 4 neighbours at a mean 2.35 Å. One Al has 3 Si at 2.41 Å and 1 As at 2.48 Å, and lies on a site of Si, which in the perfect crystal has 4 neighbours at a mean 2.35 Å.", "nearest_atoms_Å": ["Al -0.72 0.71 0.71", "As 0.72 -0.71 -0.71", "Si -0.69 -2.09 -2.09", "Si 2.09 0.69 -2.09", "Si 2.09 -2.09 0.69", "Si 0.74 2.07 2.07", "Si -2.07 2.07 -0.74", "Si -2.07 -0.74 2.07"]}, "Bader_charges_and_volumes_in_HSE06": "As -1.44 e and 29.9 Å³; Al +1.97 e and 7.6 Å³", "elastic_dipole_eV": {"HSE06": [4.3, 4.3, 4.3, -0.2, 0.2, 0.2], "DD-r²SCAN": [4.2, 4.2, 4.2, -0.2, 0.2, 0.2], "r²SCAN": [4.2, 4.2, 4.2, -0.2, 0.2, 0.2]}, "relaxation_volume_Å3": {"HSE06": 7.0, "DD-r²SCAN": 6.8, "r²SCAN": 6.9}, "slopes_of_the_formation_energy": {"meV_per_%_of_biaxial_strain": {"(0 0 1), (0 1 0), (1 0 0)": {"HSE06": -53, "DD-r²SCAN": -54, "r²SCAN": -53}}, "meV_per_%_of_strain_under_uniaxial_stress": {"[1 1 0], [1 0 1], [0 1 -1]": {"HSE06": -27, "DD-r²SCAN": -27, "r²SCAN": -27}, "[1 -1 0], [1 0 -1], [0 1 1]": {"HSE06": -23, "DD-r²SCAN": -23, "r²SCAN": -23}}}}], "agreement_of_the_methods": "Each of the defect's volumes and slopes has 3 methods. Of the 4 that aren't close to zero, they agree on every sign, and their range is a median 1% of the largest size.", "series_in_HSE06": {"hydrostatic_pressure": {"volume_change_%": [-1.5, 0.0, 1.5], "pressure_GPa": [1.52, 0.0, -1.42], "band_gap_eV": [1.109, 1.136, 1.162], "charge_0": {"change_in_formation_energy_meV": [64, 0, -64], "mean_distance_from_As_to_its_3_nearest_Si_Å": [2.383, 2.395, 2.408], "mean_distance_from_Al_to_its_3_nearest_Si_Å": [2.397, 2.409, 2.421]}}, "biaxial_strain_on_(0 0 1)_unless_another_is_named": {"strain_%": [-2.0, -1.0, 0.0, 1.0, 2.0], "stress_GPa": [-3.92, -1.9, 0.0, 1.8, 3.49], "volume_change_per_unit_strain": 1.26, "band_gap_eV": [0.89, 1.015, 1.136, 0.965, 0.799], "charge_0": {"change_in_formation_energy_meV": [102, 52, 0, -55, -112], "mean_distance_from_As_to_its_3_nearest_Si_Å": [2.376, 2.385, 2.395, 2.406, 2.416], "mean_distance_from_Al_to_its_3_nearest_Si_Å": [2.39, 2.399, 2.409, 2.419, 2.429]}}, "uniaxial_stress_along_[1 1 0]_unless_another_is_named": {"strain_%": [-1.0, 0.0, 1.0], "stress_GPa": [-1.76, 0.0, 1.7], "volume_change_per_unit_strain": 0.59, "band_gap_eV": [1.027, 1.136, 1.048], "charge_0": {"direction": ["[1 -1 0]", null, "[1 1 0]"], "change_in_formation_energy_meV": [22, 0, -28], "mean_distance_from_As_to_its_3_nearest_Si_Å": [2.392, 2.395, 2.402], "mean_distance_from_Al_to_its_3_nearest_Si_Å": [2.406, 2.409, 2.415]}}}, "run_times": ["HSE06 relaxation and search for lower states of the perfect supercell, in the DFT code (256 atoms): 30 s on one H200.", "HSE06 relaxation and search for lower states, in the DFT code (256 atoms): 39 s on one H200.", "HSE06 relaxations and searches for lower states under strain of the perfect supercell, in the DFT code, 2 runs (256 atoms): 59 to 105 s each on one H100.", "HSE06 relaxations and searches for lower states under strain of the perfect supercell, in the DFT code, 2 runs (256 atoms): 61 to 65 s each on one H200.", "HSE06 relaxations and searches for lower states under strain, in the DFT code (256 atoms): 245 s on one H200.", "DD-r²SCAN relaxation and search for lower states of the perfect supercell, in the DFT code (256 atoms): 47 s on one H200.", "DD-r²SCAN relaxation and search for lower states, in the DFT code (256 atoms): 50 s on one H200.", "r²SCAN relaxation and search for lower states of the perfect supercell, in the DFT code (256 atoms): 158 s on 16 vCPUs (AMD EPYC).", "r²SCAN relaxation and search for lower states, in the DFT code (256 atoms): 289 s on 16 vCPUs (Intel Xeon)."]}